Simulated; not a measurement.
{"formula": "RbGdSiS4", "space_group": "Pnma", "property": "orbital make-up of the electronic states", "method": {"name": "r²SCAN+rVV10, with Löwdin's projections of the states", "program": "our DFT code", "known_error": "In our tests on 61 crystals, our DFT code and VASP agreed within 0.05 eV on a centre and 1 point on a share nine times in ten, but another choice of orbitals often changes a share by 10 to 60% of itself, and typically moves a centre by 0.1 eV, or by 0.3 for an early metal's d and 0.7 for a metal's p."}, "notes": ["Our DFT code projects the states on free atoms' orbitals, made orthogonal by Löwdin's method, and our own script averages over energy, so counts and shares are approximate.", "A shell's centre is the mean energy of the middle 80% of its filled states, over all its element's atoms, and its marks are the means around their 10% and 90% points. Its count includes its share of the bonds, so a formally empty shell has one too.", "r²SCAN puts Gd's filled 4f states about 3 eV too high, and its empty ones too low.", "Energies are from the valence-band top, and states are counted down to −12 eV, or −17 for Rb 4p, Gd 5d, Si 3p and S 3p. A shell may have gaps between its marks, so its centre is a mean and needn't be a level. Weight in a distant band can pull a mark far out, and the centre too.", "The shares of the highest filled and the lowest empty state are means over any states that are degenerate with them. Those within 0.3 eV can differ, since a flatter band nearby can outweigh that state.", "The rest of the states lies in shells that aren't named, such as most elements' outer s, or in no orbital, as between the atoms. Most metals' empty p shells aren't projected on, so their neighbours' counts and shares take in part of that weight.", "The d shell of Gd is wide enough to take in part of the neighbours' states, so its weight in the filled states can be too high.", "These states are calculated without spin–orbit coupling, which would split Gd 4f and Rb 4p.", "The remaining notes are on the crystal's structure and ground state.", "The gap in r²SCAN+rVV10 is typically 20 to 30% too narrow, by our tests.", "r²SCAN+rVV10 can choose the wrong magnetic order, or give one to a crystal that really has none."], "caution": "The crystal's structure or ground state is in some doubt; see the notes after the results.", "values": {"filled_shells": {"Rb 4p": {"electrons_per_atom": 6.0, "centre_eV": -10.03, "lower_mark_eV": -10.1, "upper_mark_eV": -10.0}, "Gd 5d": {"electrons_per_atom": 1.7, "centre_eV": null, "lower_mark_eV": null, "upper_mark_eV": -0.9}, "Gd 4f": {"electrons_per_atom": 7.1, "centre_eV": -4.29, "lower_mark_eV": -4.3, "upper_mark_eV": -4.2}, "Si 3p": {"electrons_per_atom": 2.2, "centre_eV": null, "lower_mark_eV": null, "upper_mark_eV": -3.0}, "S 3p": {"electrons_per_atom": 4.8, "centre_eV": -1.96, "lower_mark_eV": -4.5, "upper_mark_eV": -0.6}}, "shares_within_0.3_eV_of_the_valence_band_top_percent": {"S 3p": 95, "Gd 5d": 2, "Gd 4f": 1, "the rest": 2}, "shares_within_0.3_eV_of_the_conduction_band_bottom_percent": {"Gd 4f": 95, "Gd 5d": 2, "S 3p": 1, "the rest": 2}, "shares_of_the_highest_filled_state_percent": {"S 3p": 97, "Gd 5d": 1, "the rest": 2}, "shares_of_the_lowest_empty_state_percent": {"Gd 4f": 92, "Gd 5d": 4, "S 3p": 1, "Si 3p": 1, "the rest": 3}}, "structure": {"cell": {"a": 16.907, "b": 6.577, "c": 6.362}, "sites": [["Rb", "4c", 0.2181, 0.25, 0.0222], ["Gd", "4c", 0.4756, 0.25, 0.2073], ["Si", "4c", 0.4131, 0.25, 0.7091], ["S", "4c", 0.0332, 0.25, 0.8843], ["S", "4c", 0.3373, 0.25, 0.4483], ["S", "8d", 0.1053, 0.4983, 0.413]], "relaxed_in": "r²SCAN+rVV10", "starting_structure": "a guess, made by putting other elements into another crystal's structure, and relaxing or resizing it with learned potentials"}, "ground_state": {"method": "r²SCAN+rVV10", "program": "our DFT code", "energy_above_hull_meV_per_atom": 8, "magnetic_order": "antiferromagnetic", "kind_of_order_is_decided_in_this_method": false}, "notes_on_the_results": {"notes": ["Part of Gd 5d lies far down, among the s bands, which pull its lower mark down to −12.0 eV, and can pull its centre too, which comes out at −3.30 eV, so neither is given as a value.", "Part of Si 3p lies far down, among the s bands, which pull its lower mark down to −12.1 eV, and can pull its centre too, which comes out at −6.64 eV, so neither is given as a value.", "The highest energy at which Rb 4p holds most of the states is −9.94 eV, and the next band begins 3.35 eV above that.", "The remaining notes are on the crystal's structure and ground state.", "The crystal lies 8 meV per atom above another structure of this formula, one from our own calculations in space group P2_1.", "The magnetic order is undecided, since the lowest states are too close to rank with confidence."]}, "run_times": {"this_property": ["Our DFT code, r²SCAN+rVV10 single point with density of states (28 atoms, 48 k-points, 324-point k-mesh for the density of states, spin-polarised): 8.5 min on 16 vCPUs (Intel Xeon)."]}}